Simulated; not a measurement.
{"material": "Fm-3m MgO(100) on I4/mmm BaO₂(001)", "family": "junctions of semiconductors and insulators", "design": {"substrate": "BaO2", "film": "MgO", "fit": 1}, "method": "One abrupt interface between two stoichiometric slabs in vacuum, at 0 K, with the film strained to the substrate. Indices are on the axes of each space group's standard setting. Each crystal was relaxed beforehand in r²SCAN+rVV10 in VASP. The learned potential PET-MAD ranked its faces and endings, and with D3 chose the arrangement, and but for magnetic metals and some other magnets set the film's thinning and inner displacements and each slab's far face, which DFT holds as they are. r²SCAN+rVV10 in our DFT code (PAW, 480 eV, dipole correction) relaxed up to 6 Å on each side of the interface, and the same atoms of each slab alone, for up to three pairs of endings. The values are those of the pair with the highest work of separation less the cost of its two cuts, which is the potential's less what the bare slabs gain in DFT. Band edges are those of the unstrained bulk crystals in HSE06, plus any spin–orbit shift from r²SCAN in VASP, lined up by the atoms' potentials in each slab's middle, and followed to the interface along any field there.", "check_against_measurements": {"summary": "The valence offsets were compared with published measurements on 103 pairs, whatever face was measured, and the conduction offsets on 40, many of them derived from measured gaps. They were 0.91 and 0.93 eV off (root mean square). Half of the valence offsets were within 0.38 eV, but 19 missed by over 1 eV, and the worst by 3.9 eV. Sorted afterwards, those with a face that is said to be made neutral by a partly filled plane, or with a warning of a field, did no better than predicting no change, and those with a gap of over 6 eV were about 1.2 eV off. The work and the dipole are unchecked. About a fifth of the library was added after this comparison: most of its magnets, ordered alloys and semimetals, every crystal of over 24 atoms, and those with Pr, Nd or a noble gas.", "properties": {"valence offset": {"bar": "missed, with a mean error in a change of 0.92 eV, against a bar of 0.35 and 1.76 for predicting no change", "least_change_taken_as_resolved": "0.95 eV"}, "conduction offset": {"bar": "missed, with a mean error in a change of 0.70 eV, against a bar of 0.35 and 1.42 for predicting no change", "least_change_taken_as_resolved": "0.95 eV"}}}, "known_limit": "Our DFT code often warns that a k-mesh, which is shifted off Γ, lacks the crystal's symmetry. For 107 bulk crystals with that warning, the HSE06 gaps were within 0.1 eV of VASP's. Its effect on the slabs is untested.", "warnings": ["Nothing tests how far the two crystals would react in time, or whether this interface could be grown. Other faces, endings or oxygen contents can give very different values."], "substrate": {"formula": "BaO2", "space_group": "I4/mmm", "lattice_lengths_A": [3.79, 3.79, 6.813], "face": "(001)", "cells_in_the_ending": 1, "outer_planes_before_relaxing": "O, Ba at 0.7 Å, O at 1.5 Å", "on_the_relaxed_bare_face": "each element's outermost atom lies at a depth of 0.0 Å for O and 0.8 Å for Ba", "hse06_gap_eV": 3.86, "r2scan_rvv10_gap_without_spin_orbit_coupling_eV": 2.68, "spin_orbit_coupling_included": true, "bare_ionisation_energy_eV": 5.54, "bare_electron_affinity_eV": 1.68}, "film": {"formula": "MgO", "space_group": "Fm-3m", "lattice_lengths_A": [4.185, 4.185, 4.185], "face": "(100)", "cells_in_the_ending": 1, "outer_planes_before_relaxing": "MgO, MgO at 2.1 Å", "on_the_relaxed_bare_face": "each element's outermost atom lies at a depth of 0.0 Å for O and 0.0 Å for Mg", "note": "The lattice lengths are the unstrained crystal's, and the bare levels the strained film's.", "hse06_gap_eV": 6.69, "r2scan_rvv10_gap_without_spin_orbit_coupling_eV": 5.78, "spin_orbit_coupling_included": false, "bare_ionisation_energy_eV": 6.34, "bare_electron_affinity_eV": -0.35}, "fit": "8 cells of MgO(100) on 5 of BaO₂(001), with [010] along [120], in 71.8 Å² and 234 atoms; the film is strained by +1.3% and +1.3% in the plane and −0.5% along its normal", "values": {"valence_offset_eV": -0.6, "conduction_offset_eV": 2.24, "work_of_separation_J_per_m2": 0.47, "shortest_distance_across_A": 2.44, "interface_dipole_eV": 0.2, "alignment": "straddling (type I), with the lower conduction edge in BaO₂ and the higher valence edge in BaO₂"}, "standard_errors": {}, "definitions": {"valence_offset_eV": "The film's valence edge less the substrate's.", "conduction_offset_eV": "The film's conduction edge less the substrate's.", "work_of_separation_J_per_m2": "The energy to part the interface into two relaxed slabs, with the film still strained.", "shortest_distance_across_A": "The shortest distance between an atom of the substrate and one of the film.", "interface_dipole_eV": "How far joining raises the film's levels against the substrate's, from where a common vacuum level puts them."}, "search": ["the learned potential PET-MAD, with D3's dispersion, relaxed 32 placings, and has a work of separation of 0.59 J/m² for this one", "BaO₂ ends, before relaxing and in one cell of its face, in O, Ba at 0.7 Å, O at 1.5 Å", "MgO ends, before relaxing and in one cell of its face, in MgO, MgO at 2.1 Å"], "other_endings": [], "bonding": "shortest distance across 2.44 Å (Mg–O, the film's atom first); contacts within 1.17 times their covalent radii and 0.7 Å of both atoms' shortest: O–Ba 1.4 per nm² at 2.99 Å, Mg–Ba 5.6 per nm² at 3.46–3.50 Å", "structure": {"cell_A": [[3.79, 7.581, 0.0], [-7.581, 3.79, 0.0], [0.0, 0.0, 51.2]], "symbols": "O Ba O O Ba O O Ba O O Ba O O Ba O O Ba O O Ba O O Ba O O Ba O O Ba O O Ba O O Ba O O Ba O O Ba O O Ba O O Ba O O Ba O O Ba O O Ba O O Ba O O Ba O O Ba O O Ba O O Ba O O Ba O O Ba O O Ba O O Ba O O Ba O O Ba O Mg O Mg O Mg O Mg O Mg O Mg O Mg O Mg O Mg O Mg O Mg O Mg O Mg O Mg O Mg O Mg O Mg O Mg O Mg O Mg O Mg O Mg O Mg O Mg O Mg O Mg O Mg O Mg O Mg O Mg O Mg O Mg O Mg O Mg O Mg O Mg O Mg O Mg O Mg O Mg O Mg O Mg O Mg O Mg O Mg O Mg O Mg O Mg O Mg O Mg O Mg O Mg O Mg O Mg O Mg O Mg O Mg O Mg O Mg O Mg O Mg O Mg O Mg O Mg O Mg O Mg O Mg O Mg O Mg O Mg O Mg O Mg O", "substrate_atoms": 90, "positions_from_the_learned_potential_A": [[-0.0, 7.57, 6.8], [-1.9, 5.67, 7.56], [-3.8, 3.78, 8.3], [-1.9, 5.69, 10.2], [-3.79, 3.78, 10.94], [-1.9, 5.69, 11.68], [-0.0, 7.58, 13.59], [-1.9, 5.69, 14.34], [-3.79, 3.79, 15.08], [-1.9, 5.69, 17.0], [-3.79, 3.79, 17.74], [-1.9, 5.69, 18.49], [-0.0, 7.58, 20.41], [-1.89, 5.68, 21.12], [-3.79, 3.79, 21.89], [-1.91, 5.62, 23.84], [-3.77, 3.77, 24.47], [-1.88, 5.69, 25.34], [-3.79, 3.78, 6.8], [-1.9, 9.46, 7.56], [-3.8, 7.57, 8.3], [-1.9, 9.48, 10.2], [-3.79, 7.57, 10.94], [-1.9, 9.48, 11.68], [-3.79, 3.79, 13.59], [-1.9, 9.48, 14.34], [-3.79, 7.58, 15.08], [-1.9, 9.48, 17.0], [-3.79, 7.58, 17.74], [-1.9, 9.48, 18.49], [-3.79, 3.79, 20.41], [-1.9, 9.47, 21.1], [-3.79, 7.59, 21.89], [-1.91, 9.5, 23.77], [-3.8, 7.62, 24.5], [-1.89, 9.49, 25.28], [-3.79, 7.57, 6.8], [-5.69, 5.67, 7.56], [3.78, 7.57, 8.3], [-5.69, 5.69, 10.2], [3.79, 7.57, 10.94], [-5.69, 5.69, 11.68], [-3.79, 7.58, 13.59], [-5.69, 5.69, 14.34], [-7.58, 3.79, 15.08], [-5.69, 5.69, 17.0], [0.0, 0.0, 17.74], [-5.69, 5.69, 18.49], [-3.79, 7.58, 20.41], [-5.68, 5.69, 21.11], [-7.58, 3.79, 21.89], [-5.62, 5.78, 23.85], [-7.56, 3.81, 24.47], [-5.68, 5.68, 25.35], [-3.79, 11.36, 6.8], [1.89, 5.67, 7.56], [-0.01, 3.78, 8.3], [1.89, 5.69, 10.2], [-0.0, 3.78, 10.94], [1.9, 5.69, 11.68], [3.79, 7.58, 13.59], [1.9, 5.69, 14.34], [0.0, 3.79, 15.08], [1.9, 5.69, 17.0], [0.0, 3.79, 17.74], [1.9, 5.69, 18.49], [3.79, 7.58, 20.41], [1.89, 5.68, 21.12], [0.0, 3.79, 21.89], [1.81, 5.72, 23.85], [0.0, 3.77, 24.52], [1.91, 5.7, 25.35], [-0.0, 3.78, 6.8], [-1.9, 1.88, 7.56], [-0.01, 7.57, 8.3], [-1.9, 1.9, 10.2], [-0.0, 7.57, 10.94], [-1.9, 1.9, 11.68], [-0.0, 3.79, 13.59], [-1.9, 1.9, 14.34], [0.0, 7.58, 15.08], [-1.9, 1.9, 17.0], [0.0, 7.58, 17.74], [-1.9, 1.9, 18.49], [-0.0, 3.79, 20.41], [-1.89, 1.89, 21.12], [0.0, 7.58, 21.89], [-1.82, 1.86, 23.83], [-0.04, 7.57, 24.47], [-1.89, 1.9, 25.33], [-1.74, 4.67, 44.38], [0.16, 3.72, 44.4], [0.16, 3.72, 42.3], [-1.74, 4.67, 42.29], [-5.53, 6.56, 40.22], [0.16, 3.72, 40.21], [0.16, 3.72, 38.14], [1.11, 5.61, 38.14], [-1.73, 4.67, 36.05], [0.16, 3.72, 36.05], [0.16, 3.72, 33.97], [-0.78, 1.82, 33.97], [-1.72, 4.67, 31.87], [0.16, 3.72, 31.9], [0.16, 3.73, 29.73], [-1.72, 4.68, 29.8], [-1.76, 4.72, 27.62], [0.14, 3.72, 27.57], [0.16, 8.46, 44.38], [2.06, 7.51, 44.4], [2.06, 7.51, 42.3], [0.16, 8.46, 42.29], [-3.63, 10.35, 40.22], [2.06, 7.51, 40.21], [2.06, 7.51, 38.14], [-0.78, 1.82, 38.14], [0.16, 8.46, 36.05], [2.06, 7.51, 36.05], [2.06, 7.51, 33.97], [1.11, 5.61, 33.97], [0.17, 8.45, 31.89], [2.06, 7.51, 31.91], [2.06, 7.5, 29.8], [0.18, 8.46, 29.87], [0.15, 8.5, 27.83], [2.06, 7.52, 27.74], [-0.79, 1.82, 44.38], [-6.47, 4.67, 44.4], [-6.47, 4.67, 42.3], [-0.79, 1.82, 42.29], [-4.58, 3.72, 40.22], [-6.47, 4.67, 40.21], [-6.47, 4.67, 38.14], [-5.52, 6.56, 38.14], [-0.78, 1.82, 36.05], [-6.47, 4.67, 36.05], [-6.47, 4.67, 33.97], [-3.63, 10.35, 33.97], [-0.78, 1.83, 31.88], [-6.48, 4.67, 31.91], [-6.5, 4.69, 29.8], [-0.79, 1.84, 29.8], [-0.86, 1.82, 27.64], [-6.51, 4.61, 27.74], [-5.53, 6.56, 44.38], [-3.63, 5.61, 44.4], [-3.63, 5.61, 42.3], [-5.53, 6.56, 42.29], [-1.74, 4.67, 40.22], [-3.63, 5.61, 40.21], [-3.63, 5.61, 38.14], [-2.68, 7.51, 38.14], [-5.52, 6.56, 36.05], [-3.63, 5.61, 36.05], [-3.63, 5.61, 33.97], [-4.58, 3.72, 33.97], [-5.53, 6.56, 31.87], [-3.63, 5.62, 31.91], [-3.64, 5.62, 29.8], [-5.54, 6.56, 29.79], [-5.53, 6.49, 27.59], [-3.64, 5.61, 27.74], [1.11, 5.61, 44.38], [-4.58, 8.46, 44.4], [-4.58, 8.46, 42.3], [1.11, 5.61, 42.29], [-2.68, 7.51, 40.22], [-4.58, 8.46, 40.21], [-4.58, 8.46, 38.14], [-3.63, 10.35, 38.14], [1.11, 5.61, 36.05], [-4.58, 8.46, 36.05], [-4.58, 8.46, 33.97], [-5.52, 6.56, 33.97], [1.11, 5.6, 31.87], [-4.58, 8.45, 31.91], [-4.6, 8.43, 29.78], [1.12, 5.6, 29.79], [1.17, 5.64, 27.57], [-4.52, 8.42, 27.7], [-3.63, 10.35, 44.38], [-1.73, 9.4, 44.4], [-1.74, 9.4, 42.3], [-3.63, 10.35, 42.29], [0.16, 8.46, 40.22], [-1.73, 9.4, 40.21], [-1.73, 9.4, 38.14], [-4.58, 3.72, 38.14], [-3.63, 10.35, 36.05], [-1.73, 9.4, 36.05], [-1.73, 9.4, 33.97], [-2.68, 7.51, 33.97], [-3.64, 10.35, 31.89], [-1.73, 9.4, 31.93], [-1.74, 9.4, 29.87], [-3.64, 10.34, 29.86], [-3.6, 10.31, 27.8], [-1.72, 9.4, 27.87], [-4.58, 3.72, 44.38], [-2.68, 2.77, 44.4], [-2.68, 2.77, 42.3], [-4.58, 3.72, 42.29], [-0.79, 1.82, 40.22], [-2.68, 2.77, 40.21], [-2.68, 2.77, 38.14], [-1.73, 4.67, 38.14], [-4.58, 3.72, 36.05], [-2.68, 2.77, 36.05], [-2.68, 2.77, 33.97], [0.16, 8.46, 33.97], [-4.58, 3.73, 31.9], [-2.67, 2.78, 31.91], [-2.66, 2.8, 29.81], [-4.59, 3.73, 29.87], [-4.62, 3.7, 27.83], [-2.74, 2.81, 27.76], [-2.68, 7.51, 44.38], [-0.79, 6.56, 44.4], [-0.79, 6.56, 42.3], [-2.68, 7.51, 42.29], [1.11, 5.61, 40.22], [-0.79, 6.56, 40.21], [-0.78, 6.56, 38.14], [0.16, 8.46, 38.14], [-2.68, 7.51, 36.05], [-0.78, 6.56, 36.05], [-0.78, 6.56, 33.97], [-1.73, 4.67, 33.97], [-2.68, 7.5, 31.89], [-0.78, 6.56, 31.91], [-0.76, 6.54, 29.8], [-2.68, 7.49, 29.85], [-2.64, 7.52, 27.8], [-0.75, 6.62, 27.72]], "relaxed_positions_A": [[-0.0, 7.57, 6.8], [-1.9, 5.67, 7.56], [-3.8, 3.78, 8.3], [-1.9, 5.69, 10.2], [-3.79, 3.78, 10.94], [-1.9, 5.69, 11.68], [0.0, 7.58, 13.59], [-1.9, 5.69, 14.34], [-3.79, 3.79, 15.08], [-1.9, 5.69, 17.0], [-3.79, 3.79, 17.74], [-1.9, 5.69, 18.49], [0.0, 7.58, 20.41], [-1.89, 5.68, 21.15], [-3.79, 3.79, 21.88], [-1.91, 5.61, 23.81], [-3.76, 3.78, 24.51], [-1.89, 5.7, 25.3], [-3.79, 3.78, 6.8], [-1.9, 9.46, 7.56], [-3.8, 7.57, 8.3], [-1.9, 9.48, 10.2], [-3.79, 7.57, 10.94], [-1.9, 9.48, 11.68], [-3.79, 3.79, 13.59], [-1.9, 9.48, 14.34], [-3.79, 7.58, 15.08], [-1.9, 9.48, 17.0], [-3.79, 7.58, 17.74], [-1.9, 9.48, 18.49], [-3.79, 3.79, 20.41], [-1.9, 9.47, 21.14], [-3.79, 7.59, 21.89], [-1.92, 9.49, 23.76], [-3.81, 7.62, 24.54], [-1.89, 9.48, 25.26], [-3.79, 7.57, 6.8], [-5.69, 5.67, 7.56], [3.78, 7.57, 8.3], [-5.69, 5.69, 10.2], [3.79, 7.57, 10.94], [-5.69, 5.69, 11.68], [-3.79, 7.58, 13.59], [-5.69, 5.69, 14.34], [-7.58, 3.79, 15.08], [-5.69, 5.69, 17.0], [0.0, 0.0, 17.74], [-5.69, 5.69, 18.49], [-3.79, 7.58, 20.41], [-5.68, 5.69, 21.15], [-7.58, 3.79, 21.89], [-5.62, 5.78, 23.82], [-7.56, 3.81, 24.52], [-5.69, 5.66, 25.31], [-3.79, 11.36, 6.8], [1.89, 5.67, 7.56], [-0.01, 3.78, 8.3], [1.89, 5.69, 10.2], [-0.0, 3.78, 10.94], [1.9, 5.69, 11.68], [3.79, 7.58, 13.59], [1.9, 5.69, 14.34], [0.0, 3.79, 15.08], [1.9, 5.69, 17.0], [0.0, 3.79, 17.74], [1.9, 5.69, 18.49], [3.79, 7.58, 20.41], [1.89, 5.68, 21.15], [0.0, 3.79, 21.89], [1.81, 5.71, 23.83], [0.01, 3.78, 24.57], [1.92, 5.69, 25.31], [-0.0, 3.78, 6.8], [-1.9, 1.88, 7.56], [-0.01, 7.57, 8.3], [-1.9, 1.9, 10.2], [-0.0, 7.57, 10.94], [-1.9, 1.9, 11.68], [0.0, 3.79, 13.59], [-1.9, 1.9, 14.34], [0.0, 7.58, 15.08], [-1.9, 1.9, 17.0], [0.0, 7.58, 17.74], [-1.9, 1.9, 18.49], [0.0, 3.79, 20.41], [-1.89, 1.89, 21.15], [-0.0, 7.58, 21.89], [-1.82, 1.85, 23.8], [-0.04, 7.55, 24.52], [-1.91, 1.91, 25.29], [-1.74, 4.66, 44.42], [0.16, 3.72, 44.44], [0.16, 3.72, 42.34], [-1.74, 4.66, 42.32], [-5.53, 6.56, 40.26], [0.16, 3.72, 40.24], [0.16, 3.72, 38.17], [1.11, 5.61, 38.17], [-1.73, 4.66, 36.09], [0.16, 3.72, 36.09], [0.16, 3.72, 34.01], [-0.79, 1.82, 34.01], [-1.73, 4.67, 31.92], [0.16, 3.72, 31.91], [0.16, 3.72, 29.78], [-1.72, 4.67, 29.81], [-1.76, 4.72, 27.68], [0.14, 3.72, 27.56], [0.16, 8.45, 44.42], [2.05, 7.51, 44.44], [2.05, 7.51, 42.34], [0.16, 8.45, 42.32], [-3.63, 10.35, 40.26], [2.05, 7.51, 40.24], [2.06, 7.51, 38.17], [-0.79, 1.82, 38.17], [0.16, 8.45, 36.09], [2.06, 7.51, 36.09], [2.06, 7.51, 34.01], [1.11, 5.61, 34.01], [0.17, 8.45, 31.93], [2.06, 7.51, 31.92], [2.06, 7.5, 29.83], [0.18, 8.46, 29.88], [0.16, 8.5, 27.86], [2.07, 7.51, 27.74], [-0.79, 1.82, 44.42], [-6.48, 4.66, 44.44], [-6.48, 4.66, 42.34], [-0.79, 1.82, 42.32], [-4.58, 3.72, 40.26], [-6.48, 4.66, 40.24], [-6.47, 4.66, 38.17], [-5.53, 6.56, 38.17], [-0.79, 1.82, 36.09], [-6.47, 4.66, 36.09], [-6.47, 4.66, 34.01], [-3.63, 10.35, 34.01], [-0.79, 1.83, 31.92], [-6.48, 4.67, 31.92], [-6.5, 4.68, 29.84], [-0.79, 1.84, 29.81], [-0.85, 1.82, 27.7], [-6.51, 4.61, 27.73], [-5.53, 6.56, 44.42], [-3.63, 5.61, 44.44], [-3.63, 5.61, 42.34], [-5.53, 6.56, 42.32], [-1.74, 4.66, 40.26], [-3.63, 5.61, 40.24], [-3.63, 5.61, 38.17], [-2.68, 7.51, 38.17], [-5.53, 6.56, 36.09], [-3.63, 5.61, 36.09], [-3.63, 5.61, 34.01], [-4.58, 3.72, 34.01], [-5.53, 6.56, 31.92], [-3.63, 5.61, 31.92], [-3.64, 5.62, 29.83], [-5.54, 6.56, 29.8], [-5.53, 6.5, 27.65], [-3.64, 5.6, 27.74], [1.1, 5.61, 44.42], [-4.58, 8.45, 44.44], [-4.58, 8.45, 42.34], [1.1, 5.61, 42.32], [-2.69, 7.51, 40.26], [-4.58, 8.45, 40.24], [-4.58, 8.45, 38.17], [-3.63, 10.35, 38.17], [1.11, 5.61, 36.09], [-4.58, 8.45, 36.09], [-4.58, 8.45, 34.01], [-5.53, 6.56, 34.01], [1.11, 5.6, 31.92], [-4.58, 8.45, 31.92], [-4.59, 8.43, 29.82], [1.12, 5.6, 29.79], [1.16, 5.63, 27.63], [-4.52, 8.42, 27.69], [-3.63, 10.35, 44.42], [-1.74, 9.4, 44.44], [-1.74, 9.4, 42.34], [-3.63, 10.35, 42.32], [0.16, 8.45, 40.26], [-1.74, 9.4, 40.24], [-1.73, 9.4, 38.17], [-4.58, 3.72, 38.17], [-3.63, 10.35, 36.09], [-1.73, 9.4, 36.09], [-1.73, 9.4, 34.01], [-2.68, 7.51, 34.01], [-3.64, 10.35, 31.93], [-1.74, 9.4, 31.94], [-1.74, 9.4, 29.9], [-3.64, 10.34, 29.87], [-3.6, 10.31, 27.84], [-1.72, 9.4, 27.87], [-4.58, 3.72, 44.42], [-2.69, 2.77, 44.44], [-2.69, 2.77, 42.34], [-4.58, 3.72, 42.32], [-0.79, 1.82, 40.26], [-2.68, 2.77, 40.24], [-2.68, 2.77, 38.17], [-1.73, 4.66, 38.17], [-4.58, 3.72, 36.09], [-2.68, 2.77, 36.09], [-2.68, 2.77, 34.01], [0.16, 8.45, 34.01], [-4.58, 3.73, 31.94], [-2.68, 2.78, 31.93], [-2.67, 2.79, 29.85], [-4.59, 3.73, 29.88], [-4.62, 3.7, 27.87], [-2.73, 2.8, 27.75], [-2.69, 7.51, 44.42], [-0.79, 6.56, 44.44], [-0.79, 6.56, 42.34], [-2.69, 7.51, 42.32], [1.1, 5.61, 40.26], [-0.79, 6.56, 40.24], [-0.79, 6.56, 38.17], [0.16, 8.45, 38.17], [-2.68, 7.51, 36.09], [-0.79, 6.56, 36.09], [-0.79, 6.56, 34.01], [-1.73, 4.66, 34.01], [-2.68, 7.5, 31.93], [-0.78, 6.55, 31.92], [-0.76, 6.55, 29.83], [-2.68, 7.49, 29.87], [-2.64, 7.52, 27.83], [-0.75, 6.62, 27.71]], "largest_force_eV_per_A": 0.033}, "run_times": ["structure search with the learned potential PET-MAD and D3 (234 atoms): 255 s on 16 vCPUs (Intel Xeon).", "r²SCAN+rVV10 potentials and edges of a bulk crystal in our DFT code, 2 runs (2 to 3 atoms): 4 to 6 s each on 16 vCPUs (Intel Xeon).", "HSE06 band edges of a bulk crystal in our DFT code, 2 runs (2 to 3 atoms): 4 to 8 s each on 16 vCPUs (AMD EPYC).", "r²SCAN+rVV10 relaxation of a slab in our DFT code, 3 runs (90 to 234 atoms): 35 to 814 s each on 16 vCPUs (AMD EPYC).", "r²SCAN+rVV10 single point of a slab in our DFT code, 3 runs (90 to 234 atoms): 35 to 621 s each on 16 vCPUs (AMD EPYC)."]}